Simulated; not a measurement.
{"material": "amorphous Si₇₀Sc₃₀ oxynitride with 6% N", "family": "silicate, aluminate and oxynitride glasses", "design": {"Al": 0, "Mg": 0, "Sr": 0, "La": 0, "Y": 0, "Sc": 30, "Ta": 0, "Ti": 0, "nitrogen": 6}, "nominal_atomic_percent": {"Si": 25.04, "Sc": 10.73, "O": 60.38, "N": 3.85}, "method": "One small cell of this glass, which a learned potential quenched from the melt. r²SCAN in the DFT code relaxed the atoms without spin, in a cell whose volume the potential had set, and HSE06 was run on the result. A gap lies between a cell's highest filled and lowest empty levels at Γ, so tail and defect states count. The formation energy is from the elements' crystals and O₂ and N₂ molecules, with no correction. The quench is many orders of magnitude faster than any real melt's, and the glass has no hydrogen or pores, so a deposited film may be denser or lighter. This composition may crystallise, unmix or lose nitrogen when it is really melted.", "check_against_measurements": "None of these values has been checked against measurements.", "atoms_in_the_cell": {"N": 3, "O": 49, "Sc": 9, "Si": 20}, "shows_crystalline_order": false, "formation_energy_ev_per_atom": -2.994, "r2scan_gap_ev": 3.79, "hse06_gap_ev": 4.947, "relaxation": {"converged": true, "steps": 7, "energy_change_ev": -0.111, "largest_force_left_ev_per_angstrom": 0.056}, "structure_from_the_learned_potential": {"cubic_cell_side_angstrom": 10.367, "positions_angstrom": {"N": [[5.523, 4.235, 5.971], [0.306, 4.844, 9.48], [4.64, 1.223, 7.303]], "O": [[3.692, 6.562, 6.61], [2.41, 3.652, 7.043], [7.447, 5.746, 2.569], [6.967, 3.651, 0.85], [2.685, 6.71, 4.148], [3.618, 0.572, 9.711], [9.468, 0.377, 6.907], [5.317, 1.801, 4.85], [4.496, 2.944, 0.393], [6.143, 6.281, 7.941], [8.194, 9.836, 0.387], [9.733, 6.014, 1.533], [0.507, 9.302, 8.447], [5.952, 3.758, 8.675], [8.137, 9.0, 8.282], [2.839, 9.313, 3.489], [9.391, 6.51, 4.215], [2.044, 8.488, 5.904], [9.29, 0.7, 2.311], [0.629, 2.362, 3.072], [3.088, 5.096, 9.252], [2.128, 0.711, 5.401], [5.918, 3.773, 3.201], [8.094, 5.767, 9.716], [8.558, 3.326, 2.802], [7.255, 1.935, 6.69], [8.468, 8.274, 2.55], [9.625, 8.125, 6.371], [9.991, 7.507, 9.892], [2.764, 1.557, 1.718], [2.252, 7.745, 9.937], [4.582, 8.938, 8.007], [8.793, 5.554, 6.668], [4.901, 8.078, 4.503], [6.361, 9.935, 5.863], [6.516, 7.943, 10.038], [0.79, 9.609, 0.721], [2.237, 4.83, 1.215], [2.011, 2.737, 9.934], [9.43, 3.074, 6.994], [7.274, 7.417, 5.49], [4.107, 7.428, 2.025], [8.957, 1.685, 4.741], [3.508, 3.408, 4.233], [6.869, 10.211, 2.745], [5.489, 5.572, 0.038], [1.112, 5.988, 6.212], [6.16, 0.132, 9.303], [0.453, 9.713, 3.953]], "Sc": [[7.213, 4.266, 7.128], [1.18, 0.21, 2.307], [0.435, 4.539, 7.316], [4.102, 4.767, 7.461], [3.209, 2.128, 6.067], [2.311, 3.345, 2.659], [3.45, 6.513, 0.432], [5.389, 7.793, 6.649], [6.681, 8.905, 4.198]], "Si": [[9.417, 2.056, 3.26], [7.234, 9.345, 9.569], [1.828, 4.368, 10.02], [8.811, 6.647, 2.71], [8.215, 9.844, 1.979], [8.807, 6.876, 5.72], [6.623, 6.432, 9.49], [7.235, 4.138, 2.37], [4.687, 0.084, 8.548], [1.798, 9.637, 4.806], [5.706, 3.884, 10.247], [9.561, 9.256, 7.515], [0.874, 8.563, 9.865], [3.261, 1.878, 0.192], [9.661, 5.981, 10.238], [8.866, 1.732, 6.344], [5.905, 1.08, 6.216], [5.141, 3.439, 4.562], [3.65, 7.86, 3.482], [2.332, 6.888, 5.754]]}}, "structure_relaxed_by_dft": {"cubic_cell_side_angstrom": 10.367, "positions_angstrom": {"N": [[5.533, 4.249, 5.963], [0.351, 4.877, 9.468], [4.624, 1.196, 7.307]], "O": [[3.676, 6.567, 6.606], [2.414, 3.667, 7.022], [7.471, 5.739, 2.55], [6.989, 3.635, 0.839], [2.651, 6.746, 4.166], [3.624, 0.556, 9.738], [9.448, 0.351, 6.887], [5.265, 1.801, 4.871], [4.513, 2.955, 0.38], [6.162, 6.316, 7.964], [8.213, 9.839, 0.399], [9.769, 6.024, 1.535], [0.51, 9.311, 8.439], [5.958, 3.745, 8.665], [8.125, 9.0, 8.299], [2.806, 9.344, 3.516], [9.391, 6.516, 4.21], [2.008, 8.503, 5.932], [9.33, 0.696, 2.286], [0.639, 2.364, 3.096], [3.131, 5.09, 9.264], [2.057, 0.731, 5.421], [5.928, 3.77, 3.197], [8.118, 5.779, 9.728], [8.567, 3.316, 2.804], [7.242, 1.931, 6.651], [8.453, 8.274, 2.556], [9.599, 8.098, 6.391], [9.99, 7.525, 9.894], [2.761, 1.604, 1.711], [2.261, 7.735, 9.896], [4.594, 8.923, 8.029], [8.768, 5.53, 6.641], [4.871, 8.097, 4.503], [6.358, 9.922, 5.873], [6.535, 7.943, 10.076], [0.858, 9.587, 0.719], [2.258, 4.796, 1.22], [2.054, 2.74, 9.875], [9.431, 3.051, 6.971], [7.26, 7.406, 5.463], [4.03, 7.458, 2.021], [8.961, 1.661, 4.726], [3.507, 3.426, 4.237], [6.901, 10.232, 2.777], [5.522, 5.573, 0.054], [1.1, 5.988, 6.224], [6.159, 0.134, 9.331], [0.419, 9.714, 3.946]], "Sc": [[7.198, 4.21, 7.105], [1.207, 0.19, 2.3], [0.416, 4.529, 7.298], [4.094, 4.766, 7.459], [3.189, 2.1, 6.067], [2.301, 3.364, 2.673], [3.481, 6.551, 0.391], [5.379, 7.782, 6.652], [6.657, 8.903, 4.2]], "Si": [[9.431, 2.036, 3.253], [7.238, 9.343, 9.596], [1.862, 4.364, 10.016], [8.829, 6.655, 2.7], [8.228, 9.852, 1.991], [8.78, 6.861, 5.716], [6.648, 6.439, 9.508], [7.251, 4.134, 2.358], [4.691, 0.074, 8.57], [1.747, 9.648, 4.828], [5.725, 3.888, 10.235], [9.543, 9.242, 7.526], [0.883, 8.56, 9.845], [3.276, 1.891, 0.186], [9.691, 5.984, 10.238], [8.855, 1.709, 6.329], [5.886, 1.063, 6.211], [5.139, 3.443, 4.562], [3.613, 7.886, 3.485], [2.302, 6.905, 5.769]]}}, "run_times": ["a learned potential's quench at 7 K/ps in LAMMPS, 4 melts to a run, 4 runs (397 to 400 atoms): 2,859 to 3,387 s each on 4 vCPUs (AMD EPYC).", "a learned potential's quench of 6 small cells in LAMMPS (81 atoms): 245 s on 4 vCPUs (AMD EPYC).", "r²SCAN relaxation, 6 runs (81 atoms): 31 to 70 s each on 16 vCPUs (Intel Xeon).", "r²SCAN single point, 6 runs (81 atoms): 9 to 18 s each on 16 vCPUs (Intel Xeon).", "HSE06 single point, 6 runs (81 atoms): 18 to 40 s each on 16 vCPUs (Intel Xeon)."]}